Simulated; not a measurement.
{"formula": "LaPt4In4", "space_group": "P6_3/mmc", "property": "Bader charges", "method": {"name": "r²SCAN, with Bader's analysis of the density", "program": "our DFT code", "known_error": "In our tests on over 100 crystals, our DFT code's and VASP's mean charges of an element differed by 0.01 e in the median, and by about 0.3 e at most, in perchlorates, where our DFT code's match a calculation with all the electrons."}, "notes": ["Sites are numbered by element in the order of the structure's list, and are given only where an element's atoms differ by 0.05 e or more.", "A Bader charge is not an oxidation state: in a salt it's usually smaller, and in an alloy it also counts how the atoms share the space.", "Our own script averages the atoms' charges, and gives any maximum of the density on a bond between two like atoms of a non-metal or metalloid to those atoms.", "Electrons between the atoms, as in an electride, count as an atom's unless the density has a maximum there.", "The values leave out spin–orbit coupling."], "values": {"mean_charges_e": {"La": 1.64, "Pt": -1.11, "In": 0.7}, "charges_of_unlike_sites_e": {"Pt1": -1.14, "Pt2": -1.08}, "mean_basin_volumes_Å3": {"La": 20.0, "Pt": 23.7, "In": 18.6}}, "structure": {"cell": {"a": 4.623, "c": 20.426}, "sites": [["La", "2c", "1/3", "2/3", 0.25], ["Pt", "4f", "1/3", "2/3", 0.0909], ["Pt", "4f", "1/3", "2/3", 0.6773], ["In", "4e", 0, 0, 0.1362], ["In", "4f", "1/3", "2/3", 0.5419]], "relaxed_in": "r²SCAN", "starting_structure": "a guess, made by putting other elements into another crystal's structure, and relaxing or resizing it with learned potentials"}, "ground_state": {"method": "r²SCAN", "program": "our DFT code", "energy_above_hull_meV_per_atom": 25, "magnetic_order": "none"}, "run_times": {"this_property": ["Our DFT code, r²SCAN single point with Bader charges (18 atoms, 363 k-points): 12 s on 16 vCPUs (AMD EPYC)."]}}